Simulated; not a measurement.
{"series": "Thermal ALD on Ni(111) with B2H6", "what_changes": "the metal's precursor", "about": "These values are gathered from the members' own records, and the series may have further members that aren't given here. A pair of members is compared in the methods that have both. The methods disagree on it if two put it in opposite orders, each by more than any stated margin, and it's otherwise too close to tell if one is within that margin. Signs are counted likewise. A percentage is null where the mean size is within the margin. Agreement between methods doesn't show that they're right.", "quantities": [{"quantity": "the lowest temperature at which the precursor by itself goes on depositing its metal, or a carbide, nitride, oxide or phosphide of it, in K", "methods_and_checks": ["Our own mean-field simulations of thermal ALD on one face of the film, every 25 °C from 50 to 650 °C, with rate constants from plane-wave DFT: rev-vdW-DF2's structures and vibrations, and each functional's single points. Doses are 10 Pa of the precursor for 2 s and 100 Pa of each co-reactant for 10 s. optB88-vdW is close kin to rev-vdW-DF2, and RPBE has no dispersion, which can give a molecule a false barrier to landing. The model has only the film's own surface and buries free carbon only where a quantity says so, so it can miss the decomposition that ends a real window. It assumes that by-products never return, so that an uphill cycle can run, that a dose of Si or B limits itself, and that just one layer of a compound film can react in a cycle, and mixes freely. It also assumes that H and a co-reactant's own species don't crowd the precursor's, though in DFT's layers they do. Many windows rest on that, so a note gives rev-vdW-DF2's value with shared crowding where it differs. Each cycle has its own list of steps, whose choice can change a carbon-bearing precursor's growth hundreds of times, and decide whether there is any. A full layer can jam, since a step's products need their whole size in it, which can give a false lack of growth. Growth can be very sensitive to those sizes: making one residue 7% smaller cut one cycle's a hundredfold, and giving fragments that differ only in H their own sizes, in place of one, moved some onsets by over 200 K, in several functionals alike. Growth counts as the film's where it's near its composition, the precursor doesn't go on depositing with its residues, and no one foreign solid stays favoured, with over one atom a nm² of its foreign elements on the face, through all the doses (in unlimited growth, the precursor's) of the last cycle, or of most of the last ones where they swing. One usually is after some dose, so a real film may be impure. Growth doesn't count as self-limited where a longer dose of the precursor, or of a co-reactant with Al or Zn, was found to raise the deposit steeply, to several layers. All four functionals put every checked deposition from a halide, a carbonyl or RuO4 too far uphill, by about half of its enthalpy's mean size, so a lack of growth, or etching, may be false even where they agree. This model missed our pass mark against published processes (70% of each outcome right, and temperatures within 50 K, better than guessing their median and 75% in order). So did an earlier version, whose cases guided its changes. It ran at its own doses, on flat faces, and is fitted to no case, but wasn't built blind to any. Growth counted, self-limited or not, at any temperature that the paper tried, unless one foreign solid stayed favoured. The figures are rev-vdW-DF2's. Its new cases are too few for a pass. Of 6 processes that grew the metal, it grew it in 3, but all of those are just old cases with one more dose. In 6 that grew an oxide or a nitride, it grew no metal, but nothing else either. For 7 precursors, its temperatures of decomposition were a mean 219 K from the published ones (42% of the absolute temperature; +162 K with its sign), or 120 K (23%; +40 K) if their carbon can become graphite, against 85 K for guessing their median. Many of the published ones are only upper bounds, and one is disputed. On the old cases, which are no test of the changes, it grew the metal in 19 of the 24 that did (RPBE in 4, and rev-vdW-DF2 in 2 if every adsorbate crowds every other), and wrongly in 3 of the 11 that didn't. It was off by 78 K (16%; +58 K) in 18 lowest reported temperatures of growth, against 47 K for guessing, and by 267 K (50%; +255 K) in 8 of decomposition, or 126 K (24%; +37 K) with graphite, against 86 K. Temperatures outside 50 to 650 °C count as those ends, and without graphite 9 of the 15 precursors didn't decompose below 650 °C. Most of the processes that grew the metal burn the ligands of Ru, Rh or Ir, and none confirms the model's growth from a chloride, or of a silicide or an aluminide. The model also missed our pass mark on published processes for Co, Cu, Ni, Pt, W and four nitrides, with no silicide or aluminide among them. They were listed beforehand, but the model was then changed after runs on closely related cycles, and a few weren't calculated. In rev-vdW-DF2 it grew the metal in 13 of 15 that did (7 if every adsorbate crowds every other, and 4 in RPBE), though two of those were only a Cu precursor's own decomposition. The count stayed at 13 until more of nitrogen's steps were added, which made it 14, but that came after these results had been seen, so the gain is no test. It grew the metal in just 2 of 12 more that had been set aside as poorer tests. It grew a conducting nitride in 2 of 10 that did, and only from 450 °C. Of 28 that gave an oxide, another nitride or nothing, it wrongly grew the conductor in 11 (4 with that crowding), and nothing in 14. With O₂ or O₃ as the only co-reactant, all 12 processes of Co, Cu, Ni and W really gave oxides, but it gave the metal in 7. It was off by a mean 122 K (23% of the absolute temperature; +89 K with its sign) in 11 lowest reported temperatures of growth, most of all on the nitrides, against 79 K for guessing their median. In 11 temperatures of decomposition, many only bounds and none on Cu or Ni, it was off by 264 K (51%; +264 K), or 135 K (26%; +84 K) with graphite, against 66 K. Those figures count as 650 °C the 2 that didn't grow below that, and the 7 that didn't decompose (1 with graphite)."], "members": [{"member": "Ni(Me-amd)2", "note": "No temperature can be given in rev-vdW-DF2, r²SCAN+rVV10, optB88-vdW and RPBE. The precursor's carbon has no sink in the model's main runs, so any that stays shuts the face, and limits the growth by assumption. A lack of deposition by the precursor alone, or a window's upper end, is therefore no sign that it's stable. In the other limit, if its carbon can also become graphite with no barrier, which may be too easy, the precursor alone first goes on depositing at 300 °C in rev-vdW-DF2. Only bare C atoms and chains become graphite, so any other fragments can jam the face, and delay that by over 100 K."}, {"member": "Ni(acac)2", "note": "No temperature can be given in rev-vdW-DF2, r²SCAN+rVV10, optB88-vdW and RPBE. With no Hubbard U, rev-vdW-DF2 forms NiO from its elements with a static energy of -1.50 eV, 40% less in size than r²SCAN+rVV10's -2.51, so it may miss an oxide. The precursor's carbon has no sink in the model's main runs, so any that stays shuts the face, and limits the growth by assumption. A lack of deposition by the precursor alone, or a window's upper end, is therefore no sign that it's stable. In the other limit, if its carbon can also become graphite with no barrier, which may be too easy, the precursor alone first goes on depositing at 225 °C in rev-vdW-DF2. Only bare C atoms and chains become graphite, so any other fragments can jam the face, and delay that by over 100 K."}, {"member": "Ni(dmap)2", "note": "No temperature can be given in r²SCAN+rVV10 and RPBE. With shared crowding, 473 K. With no Hubbard U, rev-vdW-DF2 forms NiO from its elements with a static energy of -1.50 eV, 40% less in size than r²SCAN+rVV10's -2.51, so it may miss an oxide. The precursor's carbon has no sink in the model's main runs, so any that stays shuts the face, and limits the growth by assumption. A lack of deposition by the precursor alone, or a window's upper end, is therefore no sign that it's stable. In the other limit, if its carbon can also become graphite with no barrier, which may be too easy, the precursor alone first goes on depositing at 150 °C in rev-vdW-DF2. Only bare C atoms and chains become graphite, so any other fragments can jam the face, and delay that by over 100 K.", "rev-vdW-DF2": 448.0, "optB88-vdW": 448.0}, {"member": "Ni(tmeda)Cl2", "note": "No temperature can be given in r²SCAN+rVV10. With shared crowding, 798 K. The precursor's carbon has no sink in the model's main runs, so any that stays shuts the face, and limits the growth by assumption. A lack of deposition by the precursor alone, or a window's upper end, is therefore no sign that it's stable. In the other limit, if its carbon can also become graphite with no barrier, which may be too easy, the precursor alone first goes on depositing at 500 °C in rev-vdW-DF2. Only bare C atoms and chains become graphite, so any other fragments can jam the face, and delay that by over 100 K. Each functional takes free Ni(tmeda)Cl2 at its own lowest spin, with 0 unpaired electrons in rev-vdW-DF2, but 2 in r²SCAN+rVV10 and 2 in RPBE. On the face they all began from rev-vdW-DF2's spin, so one that favours another may bind it too weakly, by up to several tenths of an eV.", "rev-vdW-DF2": 773.0, "optB88-vdW": 823.0, "RPBE": 623.0}, {"member": "NiCl2", "note": "For this halide the functionals may err downhill. rev-vdW-DF2's enthalpy of NiCl2(g) → Ni(s) + Cl2(g) at 25 °C is 0.29 eV, 63% under CCSD(T)'s 0.78 (which uses the metal's measured sublimation), and optB88-vdW's is near it. So their growth, above all by the precursor alone, may be false or begin too cold. In rev-vdW-DF2 NiCl2's dose is over 10,000 times its vapour pressure at 50 to 275 °C, so it would probably just condense there. The model doesn't let it, so any growth there may be false.", "rev-vdW-DF2": 598.0, "r²SCAN+rVV10": 923.0, "optB88-vdW": 623.0, "RPBE": 923.0}], "agreement": {"margin": 25.0, "all methods but RPBE": {"on_each_member's_sign": {"agree": 3, "disagree": 0}, "on_each_pair's_order": {"agree": 3, "disagree": 0}}, "all methods": {"on_each_member's_sign": {"agree": 3, "disagree": 0}, "on_each_pair's_order": {"agree": 2, "disagree": 1}}, "optB88-vdW against rev-vdW-DF2": {"on_each_member's_sign": {"agree": 3, "disagree": 0}, "on_each_pair's_order": {"agree": 3, "disagree": 0}, "mean_difference": 25.0, "mean_absolute_difference_as_percent_of_the_mean_size": 4.1, "mean_absolute_difference_in_changes_between_members_as_percent_of_their_mean_size": 15.4}, "RPBE against rev-vdW-DF2": {"on_each_member's_sign": {"agree": 2, "disagree": 0}, "on_each_pair's_order": {"agree": 0, "disagree": 1}, "mean_difference": 87.5, "mean_absolute_difference_as_percent_of_the_mean_size": 34.6, "mean_absolute_difference_in_changes_between_members_as_percent_of_their_mean_size": 271.4}}}, {"quantity": "the lowest temperature at which one dose of the precursor by itself leaves a C atom a nm² in broken ligands, in K", "methods_and_checks": ["Our own mean-field simulations of thermal ALD on one face of the film, every 25 °C from 50 to 650 °C, with rate constants from plane-wave DFT: rev-vdW-DF2's structures and vibrations, and each functional's single points. Doses are 10 Pa of the precursor for 2 s and 100 Pa of each co-reactant for 10 s. optB88-vdW is close kin to rev-vdW-DF2, and RPBE has no dispersion, which can give a molecule a false barrier to landing. The model has only the film's own surface and buries free carbon only where a quantity says so, so it can miss the decomposition that ends a real window. It assumes that by-products never return, so that an uphill cycle can run, that a dose of Si or B limits itself, and that just one layer of a compound film can react in a cycle, and mixes freely. It also assumes that H and a co-reactant's own species don't crowd the precursor's, though in DFT's layers they do. Many windows rest on that, so a note gives rev-vdW-DF2's value with shared crowding where it differs. Each cycle has its own list of steps, whose choice can change a carbon-bearing precursor's growth hundreds of times, and decide whether there is any. A full layer can jam, since a step's products need their whole size in it, which can give a false lack of growth. Growth can be very sensitive to those sizes: making one residue 7% smaller cut one cycle's a hundredfold, and giving fragments that differ only in H their own sizes, in place of one, moved some onsets by over 200 K, in several functionals alike. Growth counts as the film's where it's near its composition, the precursor doesn't go on depositing with its residues, and no one foreign solid stays favoured, with over one atom a nm² of its foreign elements on the face, through all the doses (in unlimited growth, the precursor's) of the last cycle, or of most of the last ones where they swing. One usually is after some dose, so a real film may be impure. Growth doesn't count as self-limited where a longer dose of the precursor, or of a co-reactant with Al or Zn, was found to raise the deposit steeply, to several layers. All four functionals put every checked deposition from a halide, a carbonyl or RuO4 too far uphill, by about half of its enthalpy's mean size, so a lack of growth, or etching, may be false even where they agree. This model missed our pass mark against published processes (70% of each outcome right, and temperatures within 50 K, better than guessing their median and 75% in order). So did an earlier version, whose cases guided its changes. It ran at its own doses, on flat faces, and is fitted to no case, but wasn't built blind to any. Growth counted, self-limited or not, at any temperature that the paper tried, unless one foreign solid stayed favoured. The figures are rev-vdW-DF2's. Its new cases are too few for a pass. Of 6 processes that grew the metal, it grew it in 3, but all of those are just old cases with one more dose. In 6 that grew an oxide or a nitride, it grew no metal, but nothing else either. For 7 precursors, its temperatures of decomposition were a mean 219 K from the published ones (42% of the absolute temperature; +162 K with its sign), or 120 K (23%; +40 K) if their carbon can become graphite, against 85 K for guessing their median. Many of the published ones are only upper bounds, and one is disputed. On the old cases, which are no test of the changes, it grew the metal in 19 of the 24 that did (RPBE in 4, and rev-vdW-DF2 in 2 if every adsorbate crowds every other), and wrongly in 3 of the 11 that didn't. It was off by 78 K (16%; +58 K) in 18 lowest reported temperatures of growth, against 47 K for guessing, and by 267 K (50%; +255 K) in 8 of decomposition, or 126 K (24%; +37 K) with graphite, against 86 K. Temperatures outside 50 to 650 °C count as those ends, and without graphite 9 of the 15 precursors didn't decompose below 650 °C. Most of the processes that grew the metal burn the ligands of Ru, Rh or Ir, and none confirms the model's growth from a chloride, or of a silicide or an aluminide. The model also missed our pass mark on published processes for Co, Cu, Ni, Pt, W and four nitrides, with no silicide or aluminide among them. They were listed beforehand, but the model was then changed after runs on closely related cycles, and a few weren't calculated. In rev-vdW-DF2 it grew the metal in 13 of 15 that did (7 if every adsorbate crowds every other, and 4 in RPBE), though two of those were only a Cu precursor's own decomposition. The count stayed at 13 until more of nitrogen's steps were added, which made it 14, but that came after these results had been seen, so the gain is no test. It grew the metal in just 2 of 12 more that had been set aside as poorer tests. It grew a conducting nitride in 2 of 10 that did, and only from 450 °C. Of 28 that gave an oxide, another nitride or nothing, it wrongly grew the conductor in 11 (4 with that crowding), and nothing in 14. With O₂ or O₃ as the only co-reactant, all 12 processes of Co, Cu, Ni and W really gave oxides, but it gave the metal in 7. It was off by a mean 122 K (23% of the absolute temperature; +89 K with its sign) in 11 lowest reported temperatures of growth, most of all on the nitrides, against 79 K for guessing their median. In 11 temperatures of decomposition, many only bounds and none on Cu or Ni, it was off by 264 K (51%; +264 K), or 135 K (26%; +84 K) with graphite, against 66 K. Those figures count as 650 °C the 2 that didn't grow below that, and the 7 that didn't decompose (1 with graphite)."], "members": [{"member": "Ni(Me-amd)2", "note": "None up to 923 K in RPBE. Perhaps lower in rev-vdW-DF2, r²SCAN+rVV10 and optB88-vdW. The precursor's carbon has no sink in the model's main runs, so any that stays shuts the face, and limits the growth by assumption. A lack of deposition by the precursor alone, or a window's upper end, is therefore no sign that it's stable. In the other limit, if its carbon can also become graphite with no barrier, which may be too easy, the precursor alone first goes on depositing at 300 °C in rev-vdW-DF2. Only bare C atoms and chains become graphite, so any other fragments can jam the face, and delay that by over 100 K.", "rev-vdW-DF2": 323.0, "r²SCAN+rVV10": 323.0, "optB88-vdW": 323.0}, {"member": "Ni(acac)2", "note": "None up to 923 K in RPBE. Perhaps lower in rev-vdW-DF2, r²SCAN+rVV10 and optB88-vdW. With no Hubbard U, rev-vdW-DF2 forms NiO from its elements with a static energy of -1.50 eV, 40% less in size than r²SCAN+rVV10's -2.51, so it may miss an oxide. The precursor's carbon has no sink in the model's main runs, so any that stays shuts the face, and limits the growth by assumption. A lack of deposition by the precursor alone, or a window's upper end, is therefore no sign that it's stable. In the other limit, if its carbon can also become graphite with no barrier, which may be too easy, the precursor alone first goes on depositing at 225 °C in rev-vdW-DF2. Only bare C atoms and chains become graphite, so any other fragments can jam the face, and delay that by over 100 K.", "rev-vdW-DF2": 323.0, "r²SCAN+rVV10": 323.0, "optB88-vdW": 323.0}, {"member": "Ni(dmap)2", "note": "None up to 923 K in RPBE. Perhaps lower in rev-vdW-DF2, r²SCAN+rVV10 and optB88-vdW. With no Hubbard U, rev-vdW-DF2 forms NiO from its elements with a static energy of -1.50 eV, 40% less in size than r²SCAN+rVV10's -2.51, so it may miss an oxide. The precursor's carbon has no sink in the model's main runs, so any that stays shuts the face, and limits the growth by assumption. A lack of deposition by the precursor alone, or a window's upper end, is therefore no sign that it's stable. In the other limit, if its carbon can also become graphite with no barrier, which may be too easy, the precursor alone first goes on depositing at 150 °C in rev-vdW-DF2. Only bare C atoms and chains become graphite, so any other fragments can jam the face, and delay that by over 100 K.", "rev-vdW-DF2": 323.0, "r²SCAN+rVV10": 323.0, "optB88-vdW": 323.0}, {"member": "Ni(tmeda)Cl2", "note": "With shared crowding, 723 K. The precursor's carbon has no sink in the model's main runs, so any that stays shuts the face, and limits the growth by assumption. A lack of deposition by the precursor alone, or a window's upper end, is therefore no sign that it's stable. In the other limit, if its carbon can also become graphite with no barrier, which may be too easy, the precursor alone first goes on depositing at 500 °C in rev-vdW-DF2. Only bare C atoms and chains become graphite, so any other fragments can jam the face, and delay that by over 100 K. Each functional takes free Ni(tmeda)Cl2 at its own lowest spin, with 0 unpaired electrons in rev-vdW-DF2, but 2 in r²SCAN+rVV10 and 2 in RPBE. On the face they all began from rev-vdW-DF2's spin, so one that favours another may bind it too weakly, by up to several tenths of an eV.", "rev-vdW-DF2": 698.0, "r²SCAN+rVV10": 773.0, "optB88-vdW": 748.0, "RPBE": 423.0}], "agreement": {"margin": 25.0, "all methods but RPBE": {"on_each_member's_sign": {"agree": 4, "disagree": 0}, "on_each_pair's_order": {"agree": 3, "disagree": 0, "too_close_to_tell": 3}}, "all methods": {"on_each_member's_sign": {"agree": 4, "disagree": 0}, "on_each_pair's_order": {"agree": 3, "disagree": 0, "too_close_to_tell": 3}}, "r²SCAN+rVV10 against rev-vdW-DF2": {"on_each_member's_sign": {"agree": 4, "disagree": 0}, "on_each_pair's_order": {"agree": 3, "disagree": 0, "too_close_to_tell": 3}, "mean_difference": 18.8, "mean_absolute_difference_as_percent_of_the_mean_size": 4.5, "mean_absolute_difference_in_changes_between_members_as_percent_of_their_mean_size": 20.0}, "optB88-vdW against rev-vdW-DF2": {"on_each_member's_sign": {"agree": 4, "disagree": 0}, "on_each_pair's_order": {"agree": 3, "disagree": 0, "too_close_to_tell": 3}, "mean_difference": 12.5, "mean_absolute_difference_as_percent_of_the_mean_size": 3.0, "mean_absolute_difference_in_changes_between_members_as_percent_of_their_mean_size": 13.3}}}, {"quantity": "the lowest temperature at which the precursor by itself goes on depositing if its carbon can also become graphite with no barrier, in K", "methods_and_checks": ["Our own mean-field simulations of thermal ALD on one face of the film, every 25 °C from 50 to 650 °C, with rate constants from plane-wave DFT: rev-vdW-DF2's structures and vibrations, and each functional's single points. Doses are 10 Pa of the precursor for 2 s and 100 Pa of each co-reactant for 10 s. optB88-vdW is close kin to rev-vdW-DF2, and RPBE has no dispersion, which can give a molecule a false barrier to landing. The model has only the film's own surface and buries free carbon only where a quantity says so, so it can miss the decomposition that ends a real window. It assumes that by-products never return, so that an uphill cycle can run, that a dose of Si or B limits itself, and that just one layer of a compound film can react in a cycle, and mixes freely. It also assumes that H and a co-reactant's own species don't crowd the precursor's, though in DFT's layers they do. Many windows rest on that, so a note gives rev-vdW-DF2's value with shared crowding where it differs. Each cycle has its own list of steps, whose choice can change a carbon-bearing precursor's growth hundreds of times, and decide whether there is any. A full layer can jam, since a step's products need their whole size in it, which can give a false lack of growth. Growth can be very sensitive to those sizes: making one residue 7% smaller cut one cycle's a hundredfold, and giving fragments that differ only in H their own sizes, in place of one, moved some onsets by over 200 K, in several functionals alike. Growth counts as the film's where it's near its composition, the precursor doesn't go on depositing with its residues, and no one foreign solid stays favoured, with over one atom a nm² of its foreign elements on the face, through all the doses (in unlimited growth, the precursor's) of the last cycle, or of most of the last ones where they swing. One usually is after some dose, so a real film may be impure. Growth doesn't count as self-limited where a longer dose of the precursor, or of a co-reactant with Al or Zn, was found to raise the deposit steeply, to several layers. All four functionals put every checked deposition from a halide, a carbonyl or RuO4 too far uphill, by about half of its enthalpy's mean size, so a lack of growth, or etching, may be false even where they agree. This model missed our pass mark against published processes (70% of each outcome right, and temperatures within 50 K, better than guessing their median and 75% in order). So did an earlier version, whose cases guided its changes. It ran at its own doses, on flat faces, and is fitted to no case, but wasn't built blind to any. Growth counted, self-limited or not, at any temperature that the paper tried, unless one foreign solid stayed favoured. The figures are rev-vdW-DF2's. Its new cases are too few for a pass. Of 6 processes that grew the metal, it grew it in 3, but all of those are just old cases with one more dose. In 6 that grew an oxide or a nitride, it grew no metal, but nothing else either. For 7 precursors, its temperatures of decomposition were a mean 219 K from the published ones (42% of the absolute temperature; +162 K with its sign), or 120 K (23%; +40 K) if their carbon can become graphite, against 85 K for guessing their median. Many of the published ones are only upper bounds, and one is disputed. On the old cases, which are no test of the changes, it grew the metal in 19 of the 24 that did (RPBE in 4, and rev-vdW-DF2 in 2 if every adsorbate crowds every other), and wrongly in 3 of the 11 that didn't. It was off by 78 K (16%; +58 K) in 18 lowest reported temperatures of growth, against 47 K for guessing, and by 267 K (50%; +255 K) in 8 of decomposition, or 126 K (24%; +37 K) with graphite, against 86 K. Temperatures outside 50 to 650 °C count as those ends, and without graphite 9 of the 15 precursors didn't decompose below 650 °C. Most of the processes that grew the metal burn the ligands of Ru, Rh or Ir, and none confirms the model's growth from a chloride, or of a silicide or an aluminide. The model also missed our pass mark on published processes for Co, Cu, Ni, Pt, W and four nitrides, with no silicide or aluminide among them. They were listed beforehand, but the model was then changed after runs on closely related cycles, and a few weren't calculated. In rev-vdW-DF2 it grew the metal in 13 of 15 that did (7 if every adsorbate crowds every other, and 4 in RPBE), though two of those were only a Cu precursor's own decomposition. The count stayed at 13 until more of nitrogen's steps were added, which made it 14, but that came after these results had been seen, so the gain is no test. It grew the metal in just 2 of 12 more that had been set aside as poorer tests. It grew a conducting nitride in 2 of 10 that did, and only from 450 °C. Of 28 that gave an oxide, another nitride or nothing, it wrongly grew the conductor in 11 (4 with that crowding), and nothing in 14. With O₂ or O₃ as the only co-reactant, all 12 processes of Co, Cu, Ni and W really gave oxides, but it gave the metal in 7. It was off by a mean 122 K (23% of the absolute temperature; +89 K with its sign) in 11 lowest reported temperatures of growth, most of all on the nitrides, against 79 K for guessing their median. In 11 temperatures of decomposition, many only bounds and none on Cu or Ni, it was off by 264 K (51%; +264 K), or 135 K (26%; +84 K) with graphite, against 66 K. Those figures count as 650 °C the 2 that didn't grow below that, and the 7 that didn't decompose (1 with graphite)."], "members": [{"member": "Ni(Me-amd)2", "note": "No temperature can be given in RPBE. The precursor's carbon has no sink in the model's main runs, so any that stays shuts the face, and limits the growth by assumption. A lack of deposition by the precursor alone, or a window's upper end, is therefore no sign that it's stable. In the other limit, if its carbon can also become graphite with no barrier, which may be too easy, the precursor alone first goes on depositing at 300 °C in rev-vdW-DF2. Only bare C atoms and chains become graphite, so any other fragments can jam the face, and delay that by over 100 K.", "rev-vdW-DF2": 573.0, "r²SCAN+rVV10": 573.0, "optB88-vdW": 573.0}, {"member": "Ni(acac)2", "note": "No temperature can be given in RPBE. With no Hubbard U, rev-vdW-DF2 forms NiO from its elements with a static energy of -1.50 eV, 40% less in size than r²SCAN+rVV10's -2.51, so it may miss an oxide. The precursor's carbon has no sink in the model's main runs, so any that stays shuts the face, and limits the growth by assumption. A lack of deposition by the precursor alone, or a window's upper end, is therefore no sign that it's stable. In the other limit, if its carbon can also become graphite with no barrier, which may be too easy, the precursor alone first goes on depositing at 225 °C in rev-vdW-DF2. Only bare C atoms and chains become graphite, so any other fragments can jam the face, and delay that by over 100 K.", "rev-vdW-DF2": 498.0, "r²SCAN+rVV10": 473.0, "optB88-vdW": 473.0}, {"member": "Ni(dmap)2", "note": "No temperature can be given in RPBE. With shared crowding, 448 K. With no Hubbard U, rev-vdW-DF2 forms NiO from its elements with a static energy of -1.50 eV, 40% less in size than r²SCAN+rVV10's -2.51, so it may miss an oxide. The precursor's carbon has no sink in the model's main runs, so any that stays shuts the face, and limits the growth by assumption. A lack of deposition by the precursor alone, or a window's upper end, is therefore no sign that it's stable. In the other limit, if its carbon can also become graphite with no barrier, which may be too easy, the precursor alone first goes on depositing at 150 °C in rev-vdW-DF2. Only bare C atoms and chains become graphite, so any other fragments can jam the face, and delay that by over 100 K.", "rev-vdW-DF2": 423.0, "r²SCAN+rVV10": 448.0, "optB88-vdW": 423.0}, {"member": "Ni(tmeda)Cl2", "note": "With shared crowding, 798 K. The precursor's carbon has no sink in the model's main runs, so any that stays shuts the face, and limits the growth by assumption. A lack of deposition by the precursor alone, or a window's upper end, is therefore no sign that it's stable. In the other limit, if its carbon can also become graphite with no barrier, which may be too easy, the precursor alone first goes on depositing at 500 °C in rev-vdW-DF2. Only bare C atoms and chains become graphite, so any other fragments can jam the face, and delay that by over 100 K. Each functional takes free Ni(tmeda)Cl2 at its own lowest spin, with 0 unpaired electrons in rev-vdW-DF2, but 2 in r²SCAN+rVV10 and 2 in RPBE. On the face they all began from rev-vdW-DF2's spin, so one that favours another may bind it too weakly, by up to several tenths of an eV.", "rev-vdW-DF2": 773.0, "r²SCAN+rVV10": 898.0, "optB88-vdW": 773.0, "RPBE": 598.0}], "agreement": {"margin": 25.0, "all methods but RPBE": {"on_each_member's_sign": {"agree": 4, "disagree": 0}, "on_each_pair's_order": {"agree": 5, "disagree": 0, "too_close_to_tell": 1}}, "all methods": {"on_each_member's_sign": {"agree": 4, "disagree": 0}, "on_each_pair's_order": {"agree": 5, "disagree": 0, "too_close_to_tell": 1}}, "r²SCAN+rVV10 against rev-vdW-DF2": {"on_each_member's_sign": {"agree": 4, "disagree": 0}, "on_each_pair's_order": {"agree": 5, "disagree": 0, "too_close_to_tell": 1}, "mean_difference": 31.2, "mean_absolute_difference_as_percent_of_the_mean_size": 7.7, "mean_absolute_difference_in_changes_between_members_as_percent_of_their_mean_size": 42.2}, "optB88-vdW against rev-vdW-DF2": {"on_each_member's_sign": {"agree": 4, "disagree": 0}, "on_each_pair's_order": {"agree": 6, "disagree": 0}, "mean_difference": -6.25, "mean_absolute_difference_as_percent_of_the_mean_size": 1.1, "mean_absolute_difference_in_changes_between_members_as_percent_of_their_mean_size": 6.7}}}, {"quantity": "the width of the film's window of self-limited growth up to 400 °C, in K (25 for each temperature in it)", "methods_and_checks": ["Our own mean-field simulations of thermal ALD on one face of the film, every 25 °C from 50 to 650 °C, with rate constants from plane-wave DFT: rev-vdW-DF2's structures and vibrations, and each functional's single points. Doses are 10 Pa of the precursor for 2 s and 100 Pa of each co-reactant for 10 s. optB88-vdW is close kin to rev-vdW-DF2, and RPBE has no dispersion, which can give a molecule a false barrier to landing. The model has only the film's own surface and buries free carbon only where a quantity says so, so it can miss the decomposition that ends a real window. It assumes that by-products never return, so that an uphill cycle can run, that a dose of Si or B limits itself, and that just one layer of a compound film can react in a cycle, and mixes freely. It also assumes that H and a co-reactant's own species don't crowd the precursor's, though in DFT's layers they do. Many windows rest on that, so a note gives rev-vdW-DF2's value with shared crowding where it differs. Each cycle has its own list of steps, whose choice can change a carbon-bearing precursor's growth hundreds of times, and decide whether there is any. A full layer can jam, since a step's products need their whole size in it, which can give a false lack of growth. Growth can be very sensitive to those sizes: making one residue 7% smaller cut one cycle's a hundredfold, and giving fragments that differ only in H their own sizes, in place of one, moved some onsets by over 200 K, in several functionals alike. Growth counts as the film's where it's near its composition, the precursor doesn't go on depositing with its residues, and no one foreign solid stays favoured, with over one atom a nm² of its foreign elements on the face, through all the doses (in unlimited growth, the precursor's) of the last cycle, or of most of the last ones where they swing. One usually is after some dose, so a real film may be impure. Growth doesn't count as self-limited where a longer dose of the precursor, or of a co-reactant with Al or Zn, was found to raise the deposit steeply, to several layers. All four functionals put every checked deposition from a halide, a carbonyl or RuO4 too far uphill, by about half of its enthalpy's mean size, so a lack of growth, or etching, may be false even where they agree. This model missed our pass mark against published processes (70% of each outcome right, and temperatures within 50 K, better than guessing their median and 75% in order). So did an earlier version, whose cases guided its changes. It ran at its own doses, on flat faces, and is fitted to no case, but wasn't built blind to any. Growth counted, self-limited or not, at any temperature that the paper tried, unless one foreign solid stayed favoured. The figures are rev-vdW-DF2's. Its new cases are too few for a pass. Of 6 processes that grew the metal, it grew it in 3, but all of those are just old cases with one more dose. In 6 that grew an oxide or a nitride, it grew no metal, but nothing else either. For 7 precursors, its temperatures of decomposition were a mean 219 K from the published ones (42% of the absolute temperature; +162 K with its sign), or 120 K (23%; +40 K) if their carbon can become graphite, against 85 K for guessing their median. Many of the published ones are only upper bounds, and one is disputed. On the old cases, which are no test of the changes, it grew the metal in 19 of the 24 that did (RPBE in 4, and rev-vdW-DF2 in 2 if every adsorbate crowds every other), and wrongly in 3 of the 11 that didn't. It was off by 78 K (16%; +58 K) in 18 lowest reported temperatures of growth, against 47 K for guessing, and by 267 K (50%; +255 K) in 8 of decomposition, or 126 K (24%; +37 K) with graphite, against 86 K. Temperatures outside 50 to 650 °C count as those ends, and without graphite 9 of the 15 precursors didn't decompose below 650 °C. Most of the processes that grew the metal burn the ligands of Ru, Rh or Ir, and none confirms the model's growth from a chloride, or of a silicide or an aluminide. The model also missed our pass mark on published processes for Co, Cu, Ni, Pt, W and four nitrides, with no silicide or aluminide among them. They were listed beforehand, but the model was then changed after runs on closely related cycles, and a few weren't calculated. In rev-vdW-DF2 it grew the metal in 13 of 15 that did (7 if every adsorbate crowds every other, and 4 in RPBE), though two of those were only a Cu precursor's own decomposition. The count stayed at 13 until more of nitrogen's steps were added, which made it 14, but that came after these results had been seen, so the gain is no test. It grew the metal in just 2 of 12 more that had been set aside as poorer tests. It grew a conducting nitride in 2 of 10 that did, and only from 450 °C. Of 28 that gave an oxide, another nitride or nothing, it wrongly grew the conductor in 11 (4 with that crowding), and nothing in 14. With O₂ or O₃ as the only co-reactant, all 12 processes of Co, Cu, Ni and W really gave oxides, but it gave the metal in 7. It was off by a mean 122 K (23% of the absolute temperature; +89 K with its sign) in 11 lowest reported temperatures of growth, most of all on the nitrides, against 79 K for guessing their median. In 11 temperatures of decomposition, many only bounds and none on Cu or Ni, it was off by 264 K (51%; +264 K), or 135 K (26%; +84 K) with graphite, against 66 K. Those figures count as 650 °C the 2 that didn't grow below that, and the 7 that didn't decompose (1 with graphite)."], "members": [{"member": "Ni(Me-amd)2", "note": "The precursor's carbon has no sink in the model's main runs, so any that stays shuts the face, and limits the growth by assumption. A lack of deposition by the precursor alone, or a window's upper end, is therefore no sign that it's stable. In the other limit, if its carbon can also become graphite with no barrier, which may be too easy, the precursor alone first goes on depositing at 300 °C in rev-vdW-DF2. Only bare C atoms and chains become graphite, so any other fragments can jam the face, and delay that by over 100 K. Near or below the simulated amounts of B*, DFT's layers rebuild the face or react, so their saturation is unsure, and a real face may go on reacting.", "rev-vdW-DF2": 0.0, "r²SCAN+rVV10": 0.0, "optB88-vdW": 0.0, "RPBE": 0.0}, {"member": "Ni(acac)2", "note": "With no Hubbard U, rev-vdW-DF2 forms NiO from its elements with a static energy of -1.50 eV, 40% less in size than r²SCAN+rVV10's -2.51, so it may miss an oxide. The precursor's carbon has no sink in the model's main runs, so any that stays shuts the face, and limits the growth by assumption. A lack of deposition by the precursor alone, or a window's upper end, is therefore no sign that it's stable. In the other limit, if its carbon can also become graphite with no barrier, which may be too easy, the precursor alone first goes on depositing at 225 °C in rev-vdW-DF2. Only bare C atoms and chains become graphite, so any other fragments can jam the face, and delay that by over 100 K. Near or below the simulated amounts of B*, DFT's layers rebuild the face or react, so their saturation is unsure, and a real face may go on reacting.", "rev-vdW-DF2": 0.0, "r²SCAN+rVV10": 0.0, "optB88-vdW": 0.0, "RPBE": 0.0}, {"member": "Ni(dmap)2", "note": "With no Hubbard U, rev-vdW-DF2 forms NiO from its elements with a static energy of -1.50 eV, 40% less in size than r²SCAN+rVV10's -2.51, so it may miss an oxide. The precursor's carbon has no sink in the model's main runs, so any that stays shuts the face, and limits the growth by assumption. A lack of deposition by the precursor alone, or a window's upper end, is therefore no sign that it's stable. In the other limit, if its carbon can also become graphite with no barrier, which may be too easy, the precursor alone first goes on depositing at 150 °C in rev-vdW-DF2. Only bare C atoms and chains become graphite, so any other fragments can jam the face, and delay that by over 100 K. Near or below the simulated amounts of B*, DFT's layers rebuild the face or react, so their saturation is unsure, and a real face may go on reacting.", "rev-vdW-DF2": 0.0, "r²SCAN+rVV10": 0.0, "optB88-vdW": 0.0, "RPBE": 0.0}, {"member": "Ni(tmeda)Cl2", "note": "The precursor's carbon has no sink in the model's main runs, so any that stays shuts the face, and limits the growth by assumption. A lack of deposition by the precursor alone, or a window's upper end, is therefore no sign that it's stable. In the other limit, if its carbon can also become graphite with no barrier, which may be too easy, the precursor alone first goes on depositing at 500 °C in rev-vdW-DF2. Only bare C atoms and chains become graphite, so any other fragments can jam the face, and delay that by over 100 K. Each functional takes free Ni(tmeda)Cl2 at its own lowest spin, with 0 unpaired electrons in rev-vdW-DF2, but 2 in r²SCAN+rVV10 and 2 in RPBE. On the face they all began from rev-vdW-DF2's spin, so one that favours another may bind it too weakly, by up to several tenths of an eV. At 350 to 400 °C in optB88-vdW growth counts as unlimited only because it's over 30 atoms a nm². It may be saturated, since one layer of Si or B can reduce about 40. At 250 to 275 °C in optB88-vdW the cycles don't settle, but swing, and their mean is given. Such swings need the model's uniform layer, and may not be real. Near or below the simulated amounts of B*, DFT's layers rebuild the face or react, so their saturation is unsure, and a real face may go on reacting.", "rev-vdW-DF2": 0.0, "r²SCAN+rVV10": 0.0, "optB88-vdW": 0.0, "RPBE": 0.0}, {"member": "NiCl2", "note": "With shared crowding, 0 K. At 50 °C rev-vdW-DF2 favours solid B after B2H6, by 0.73 eV an atom. The model keeps such atoms on top, for another dose to remove, so a real film may be less pure, or that solid. For this halide the functionals may err downhill. rev-vdW-DF2's enthalpy of NiCl2(g) → Ni(s) + Cl2(g) at 25 °C is 0.29 eV, 63% under CCSD(T)'s 0.78 (which uses the metal's measured sublimation), and optB88-vdW's is near it. So their growth, above all by the precursor alone, may be false or begin too cold. In rev-vdW-DF2 NiCl2's dose is over 10,000 times its vapour pressure at 50 to 275 °C, so it would probably just condense there. The model doesn't let it, so any growth there may be false. At 125 to 350 °C in rev-vdW-DF2; 125 to 400 °C in r²SCAN+rVV10; 125 to 375 °C in optB88-vdW; 100 to 400 °C in RPBE growth counts as unlimited only because it's over 30 atoms a nm². It may be saturated, since one layer of Si or B can reduce about 40. Near or below the simulated amounts of B*, DFT's layers rebuild the face or react, so their saturation is unsure, and a real face may go on reacting.", "rev-vdW-DF2": 25.0, "r²SCAN+rVV10": 0.0, "optB88-vdW": 25.0, "RPBE": 0.0}], "agreement": {"margin": 25.0, "all methods but RPBE": {"on_each_member's_sign": {"agree": 0, "disagree": 0, "too_close_to_tell": 5}, "on_each_pair's_order": {"agree": 0, "disagree": 0, "too_close_to_tell": 10}}, "all methods": {"on_each_member's_sign": {"agree": 0, "disagree": 0, "too_close_to_tell": 5}, "on_each_pair's_order": {"agree": 0, "disagree": 0, "too_close_to_tell": 10}}, "r²SCAN+rVV10 against rev-vdW-DF2": {"on_each_member's_sign": {"agree": 0, "disagree": 0, "too_close_to_tell": 5}, "on_each_pair's_order": {"agree": 0, "disagree": 0, "too_close_to_tell": 10}, "mean_difference": -5.0, "mean_absolute_difference_as_percent_of_the_mean_size": null, "mean_absolute_difference_in_changes_between_members_as_percent_of_their_mean_size": null}, "optB88-vdW against rev-vdW-DF2": {"on_each_member's_sign": {"agree": 0, "disagree": 0, "too_close_to_tell": 5}, "on_each_pair's_order": {"agree": 0, "disagree": 0, "too_close_to_tell": 10}, "mean_difference": 0.0, "mean_absolute_difference_as_percent_of_the_mean_size": null, "mean_absolute_difference_in_changes_between_members_as_percent_of_their_mean_size": null}, "RPBE against rev-vdW-DF2": {"on_each_member's_sign": {"agree": 0, "disagree": 0, "too_close_to_tell": 5}, "on_each_pair's_order": {"agree": 0, "disagree": 0, "too_close_to_tell": 10}, "mean_difference": -5.0, "mean_absolute_difference_as_percent_of_the_mean_size": null, "mean_absolute_difference_in_changes_between_members_as_percent_of_their_mean_size": null}}}]}